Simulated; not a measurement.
{"series": "Local modes of As_Si–C_i in silicon, by charge", "what_changes": "the charge", "about": "These values are gathered from the members' own records, and the series may have further members that aren't given here. A pair of members is compared in the methods that have both. The methods disagree on it if two put it in opposite orders, each by more than any stated margin, and it's otherwise too close to tell if one is within that margin. Signs are counted likewise. A percentage is null where the mean size is within the margin. Agreement between methods doesn't show that they're right.", "quantities": [{"quantity": "the harmonic wavenumber of the highest local vibrational mode of the defect's light atoms and their neighbours, in cm⁻¹", "methods_and_checks": ["Plane-wave PAW DFT in VASP, by finite displacements, in cells of 64 to 224 sites. Each method relaxes the defect itself, on one fixed lattice. A mode counts as local only outside the host's phonon bands, so a defect with none may still vibrate faster than one whose mode lies in a gap between them. Another method's value is for the mode that is highest in r²SCAN, though it may not be that method's own highest. It's r²SCAN's value times their ratio, which may be from a smaller cell or fewer k-points. A small v is a vacancy. For modes of heavier atoms, r²SCAN passed a check against 45 measured lines in semiconductors, with none in an oxide. It found no mode for one. Its harmonic values of the rest were 2.0% off on average and 9% at worst, and its changes between defects in one host were 8% off, with the right sign in 269 of the 270 that were over 3%. HSE06 was about 2% off, and PBEsol and RPBE 3 to 4% too low."], "members": [{"member": "-1", "note": "In r²SCAN it lies 86% above the host's phonon bands. The light atom with the largest share is C (83%), which is nearest to Si at 1.81 Å and Si at 1.82 Å.", "r²SCAN": 968.0, "HSE06": 982.0, "PBEsol": 949.0, "RPBE": 952.0}, {"member": "+1", "note": "In r²SCAN it lies 88% above the host's phonon bands. The light atom with the largest share is C (81%), which is nearest to Si at 1.74 Å and Si at 1.78 Å.", "r²SCAN": 976.0, "HSE06": 979.0, "PBEsol": 966.0, "RPBE": 962.0}], "agreement": {"margin": 10.0, "all methods": {"on_each_member's_sign": {"agree": 2, "disagree": 0}, "on_each_pair's_order": {"agree": 0, "disagree": 0, "too_close_to_tell": 1}}, "HSE06 against r²SCAN": {"on_each_member's_sign": {"agree": 2, "disagree": 0}, "on_each_pair's_order": {"agree": 0, "disagree": 0, "too_close_to_tell": 1}, "mean_difference": 8.5, "mean_absolute_difference_as_percent_of_the_mean_size": 0.9, "mean_absolute_difference_in_changes_between_members_as_percent_of_their_mean_size": null}, "PBEsol against r²SCAN": {"on_each_member's_sign": {"agree": 2, "disagree": 0}, "on_each_pair's_order": {"agree": 0, "disagree": 0, "too_close_to_tell": 1}, "mean_difference": -14.5, "mean_absolute_difference_as_percent_of_the_mean_size": 1.5, "mean_absolute_difference_in_changes_between_members_as_percent_of_their_mean_size": null}, "RPBE against r²SCAN": {"on_each_member's_sign": {"agree": 2, "disagree": 0}, "on_each_pair's_order": {"agree": 0, "disagree": 0, "too_close_to_tell": 1}, "mean_difference": -15.0, "mean_absolute_difference_as_percent_of_the_mean_size": 1.5, "mean_absolute_difference_in_changes_between_members_as_percent_of_their_mean_size": null}}}]}